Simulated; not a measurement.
{"title": "Diffusion of Ta through Ti₃SiC₂, as an interstitial", "series": ["Guests in Ti₃SiC₂, between the sites", "Ta in conducting carbides, between the sites"], "method": "Plane-wave PAW DFT in our DFT code, in a neutral periodic cell of the ideal crystal, of fixed size, at 0 K, with no zero-point energy or spin–orbit coupling. The learned potential PET-OMat-S 1.0 proposed starting structures, and gives none of the values. r²SCAN relaxed them with quicker settings: a 2×2×2 k-mesh, a smearing of 0.2 eV, coarser grids, larger cores for a host's late metals, and plane waves that fade out around 390 eV. r²SCAN's energies are single points at those structures, on a 6×6×4 mesh (interpolated from a coarser one) with that cutoff at 390 eV and a search for lower electronic and magnetic states, and are extrapolated from a smearing of 0.1 eV to none. PBEsol, RPBE and optB86b-vdW gave single points on the coarse mesh, with spin only where r²SCAN has moments and with those structures stretched to each one's own lattice, and take r²SCAN's correction for the mesh. Tantalum has 13 valence electrons.", "search": "The potential found 38 forms and tried 141 paths between them. r²SCAN then made 20 relaxations, screened the saddles that could matter by single points, and made 16 climbing-image elastic bands, from bent starts. No saddle's vibrations were calculated. The search lets the guest push out a host atom that stays near, but adds no other defect to the ideal crystal. This is diffusion through the perfect lattice, while in a real film grain boundaries are often much faster.", "definitions": "The migration barrier is the highest saddle of the lowest path found on which the guest can travel without end, over the defect's lowest form. The highest saddle over the guest's own element is the solution energy plus the barrier. The guest comes from body-centred cubic Ta. The host's formation energy takes its carbon from diamond. A relaxation volume is by how much the defect would swell the crystal at a fixed shape (which the bulk modulus also assumes), and directions are on the conventional cell's three axes.", "known_errors": "Interstitials' barriers in compounds haven't been checked against measurements. In tests, a final mesh 1.6 times as dense moved 9 barriers by 0.01 eV on average (0.4% of their size, and 0.03 eV at most), and 21 vacancies' formation energies by 0.03 eV on average (1.4% of their size, and 0.13 eV at most). Cells of twice the size moved 14 barriers by 0.09 eV on average (3.0% of their size, and 0.39 eV at most), and 12 vacancies' formation energies by 0.07 eV on average (2.3% of their size, and 0.29 eV at most). VASP in our DFT code's place moved 7 barriers by 0.01 eV on average (0.3% of their size, and 0.02 eV at most), and 4 vacancies' formation energies by 0.01 eV on average (0.3% of their size, and 0.02 eV at most). The search can miss a lower path or form. Of 53 routes that a test searched again, twice as hard and with other potentials, 4 ended with a saddle or a resting form over 0.1 eV lower, and 2 with one that much higher, by up to 23% of the barrier. ", "host": {"name": "Ti₃SiC₂", "structure": "layered MAX phase", "space_group": "P6_3/mmc (194)", "r²SCAN lattice constants, Å": [3.067, 3.067, 17.681], "r²SCAN bulk modulus, GPa": 193, "supercell": "192 sites, at least 12.27 Å from their images", "formation energy, eV per atom": {"r²SCAN": -0.97, "PBEsol": -0.93, "RPBE": -0.86, "optB86b-vdW": -0.93}, "r²SCAN mean Bader charges, e": {"Ti": 1.62, "Si": -1.04, "C": -1.92}}, "values": {"migration barrier, eV": {"r²SCAN": 0.57, "PBEsol": 0.72, "RPBE": 0.63, "optB86b-vdW": 0.65}, "solution energy, eV": {"r²SCAN": 2.44, "PBEsol": 2.46, "RPBE": 2.41, "optB86b-vdW": 2.58}, "highest saddle over the guest's own element, eV": {"r²SCAN": 3.01, "PBEsol": 3.19, "RPBE": 3.04, "optB86b-vdW": 3.23}, "directions": "That barrier is for travel within the (0 0 1) plane or any equivalent. No way in all three dimensions was established.", "with the guest never resting on a host atom's site": {"lowest such form over the lowest of all, eV": {"r²SCAN": 0.39, "PBEsol": 0.45, "RPBE": 0.4, "optB86b-vdW": 0.4}, "migration barrier from that form, eV": {"r²SCAN": 0.84, "PBEsol": 0.91, "RPBE": 0.82, "optB86b-vdW": 0.92}}, "agreement": "r²SCAN, PBEsol, RPBE and optB86b-vdW put the migration barrier from 0.57 to 0.72 eV, a spread of 26% of r²SCAN's value."}, "rates": {"about": "Each is log₁₀ of a rate in s⁻¹, as ν exp(−E/kT) with that functional's energy. ν is 2.8 THz, the frequency in a sine-shaped well of the limiting hop's r²SCAN height, length and mass. That leaves out the entropy and the number of equivalent hops, which can add two or more decades, and an error of 0.1 eV is 0.75 decades at 400 °C.", "one interstitial's passages over the highest saddle": {"100 °C": {"r²SCAN": 4.8, "PBEsol": 2.7, "RPBE": 4.0, "optB86b-vdW": 3.6}, "400 °C": {"r²SCAN": 8.2, "PBEsol": 7.0, "RPBE": 7.7, "optB86b-vdW": 7.6}, "800 °C": {"r²SCAN": 9.8, "PBEsol": 9.1, "RPBE": 9.5, "optB86b-vdW": 9.4}}}, "the lowest form, in r²SCAN": {"form": "The guest is on a site of Ti, 0.07 Å from its centre. Empty or shared sites: Si (4.0 Å from the guest), Si (5.1 Å from the guest). An atom of Ti (3.3 Å from the guest) lies off the sites, 2.38 Å from an atom of Si. An atom of Si (4.9 Å from the guest) lies off the sites, 2.31 Å from an atom of Si. An atom of Si (5.7 Å from the guest) lies off the sites, 2.38 Å from an atom of Si.", "guest's nearest atoms' distances, Å": {"C": [2.13, 2.14, 2.14], "Si": [2.7, 2.72, 2.74]}, "guest's Bader charge, e": 1.52, "guest's Bader volume, Å³": 13.0, "guest's moment, μB": 0.02, "relaxation volume, Å³": 16.1, "atoms around the guest (x y z from it, Å)": "C 0.02 1.75 -1.22; C 1.54 -0.92 -1.17; C -1.53 -0.91 -1.19; Si 0.03 -1.85 1.97; Si 1.66 0.86 1.97; Si -1.77 0.68 1.97; Ti 1.55 0.85 -2.46; Ti -1.52 0.84 -2.49; Ti 0.01 -1.80 -2.45; Ti -1.59 2.61 -0.19; Ti 1.58 2.64 -0.10; Ti -1.53 -2.69 -0.07; Ti 3.10 -0.04 -0.08; Ti -3.10 -0.04 -0.12; Ti 1.55 -2.70 -0.06; Ti -0.27 2.68 1.97"}, "the highest saddle, in r²SCAN": {"on a hop in which": "an atom of Si moves 1.29 Å, an atom of Si moves 1.11 Å and an atom of Si moves 1.1 Å", "guest's nearest atoms' distances, Å": {"Si": [2.59, 2.62, 2.71, 2.8, 2.93], "Ti": [2.59, 2.59, 2.74, 2.74, 3.08, 3.08]}, "guest's Bader charge, e": -0.11, "guest's Bader volume, Å³": 18.6, "guest's moment, μB": 0.0, "relaxation volume, Å³": 17.2, "atoms around the guest (x y z from it, Å)": "Si 0.76 2.47 0.00; Ti 0.35 -1.38 -2.16; Ti 0.35 -1.38 2.16; Si -1.18 -2.34 0.00; Si -2.67 0.46 0.00; Ti -1.18 1.35 -2.07; Ti -1.18 1.35 2.07; Si 1.65 -2.27 0.00; Si 2.93 0.06 0.00; Ti 1.85 1.31 -2.09; Ti 1.85 1.31 2.09; C -1.19 -0.44 -3.20; C -1.19 -0.44 3.20"}, "path": {"about": "Energies here are r²SCAN's with the quicker settings, over form A, which is the lowest with the final ones. These hops can be repeated without end, and each round advances the guest by 2.66 Å along [1 2 0] on average.", "forms": {"A": {"energy, eV": 0.0, "form": "The guest is on a site of Ti, 0.07 Å from its centre. Empty or shared sites: Si (4.0 Å from the guest), Si (5.1 Å from the guest). An atom of Ti (3.3 Å from the guest) lies off the sites, 2.38 Å from an atom of Si. An atom of Si (4.9 Å from the guest) lies off the sites, 2.31 Å from an atom of Si. An atom of Si (5.7 Å from the guest) lies off the sites, 2.38 Å from an atom of Si."}, "B": {"energy, eV": 0.39, "form": "The guest lies off the sites, 0.89 Å from the nearest. Empty or shared sites: Si (0.9 Å from the guest), Si (3.4 Å from the guest). An atom of Si (2.4 Å from the guest) lies off the sites, 2.32 Å from an atom of Si. An atom of Si (4.3 Å from the guest) lies off the sites, 2.38 Å from an atom of Si."}, "C": {"energy, eV": 0.55, "form": "The guest is on a site of Si, 0.35 Å from its centre. Empty or shared sites: Si (3.4 Å from the guest), Si (3.4 Å from the guest). An atom of Si (2.8 Å from the guest) lies off the sites, 2.32 Å from an atom of Si. An atom of Si (2.8 Å from the guest) lies off the sites, 2.32 Å from an atom of Si. An atom of Si (3.8 Å from the guest) lies off the sites, 2.25 Å from an atom of Si."}}, "hops": [{"from": "B", "to": "C", "in which": "an atom of Si moves 1.29 Å, an atom of Si moves 1.11 Å and an atom of Si moves 1.1 Å", "top, eV": 0.58}, {"from": "C", "to": "B", "in which": "an atom of Si moves 1.29 Å, an atom of Si moves 1.11 Å and an atom of Si moves 1.1 Å", "top, eV": 0.58}, {"from": "B", "to": "B", "in which": "the guest moves 1.24 Å, an atom of Si moves 1.07 Å and an atom of Si moves 1.07 Å", "top, eV": 0.53}, {"from": "B", "to": "B", "in which": "an atom of Si moves 1.45 Å, an atom of Si moves 1.45 Å and the guest moves 1.34 Å", "top, eV": 0.47}]}, "run_times": ["r²SCAN relaxation of the perfect supercell, in our DFT code (192 atoms): 189 s on 16 vCPUs (AMD EPYC).", "r²SCAN single points at the full cutoff, on the fine mesh with a search for lower electronic states, and on the coarse mesh, in our DFT code (192 atoms): 1,131 s on 32 vCPUs (AMD EPYC).", "single points in PBEsol, RPBE, optB86b-vdW, in our DFT code (192 atoms): 349 s on 8 vCPUs (AMD EPYC).", "relaxations of a reference crystal or molecule in each functional, in our DFT code, 10 runs (1 to 12 atoms): 4 to 38 s each on 8 vCPUs (AMD EPYC).", "a search for forms and paths with the learned potential PET-OMat-S 1.0, which only proposes structures, 2 runs (193 atoms): 2,596 to 3,802 s each on 8 vCPUs (Intel Xeon).", "a stretch of the search for the lowest path, which is many r²SCAN relaxations and elastic bands, in our DFT code, 2 runs (193 atoms): 2 to 3,388 s each on one H100.", "r²SCAN single points at the full cutoff, on the fine mesh with a search for lower electronic states, and on the coarse mesh, in our DFT code, 6 runs (193 atoms): 37 to 60 s each on one H100.", "single points in PBEsol, RPBE, optB86b-vdW, in our DFT code (193 atoms): 76 s on one H100."]}